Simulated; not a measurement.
{"formula": "RaSr(O2)2", "space_group": "C2/m", "property": "effective masses", "method": {"name": "r²SCAN without spin–orbit coupling or phonons, as the bare bands' conductivity masses, averaged over each edge's carriers at 300 K", "program": "The DFT code and BoltzTraP2 26.3.1", "known_error": "In our tests against HSE06 with spin–orbit coupling, r²SCAN's mean masses were 8% off for the electrons of 12 semiconductors and 13% off for the holes of nine, which were mostly too light."}, "notes": ["A carrier's mass is the harmonic mean over directions.", "The distance to the next band is the least at one k-point, among the states within 0.1 eV of the edge.", "Values are capped at 50 mₑ. A heavier mass is only rough, and the interpolation's noise can make it far too light.", "Coordinates of k are in the reciprocal axes of the conventional cell.", "The remaining notes are on the crystal's structure and ground state.", "Nearly all the compounds of Ra from which the hull is built are copies of like elements' compounds, so a missing competing phase is likelier than usual.", "The gap in r²SCAN is typically 20 to 30% too narrow, by our tests."], "values": {"electron_mass_mₑ": 0.76, "electron_masses_by_direction_mₑ": {"at 21° from [10−1]": 0.4, "at 21° from the normal to the ab plane": 0.72, "along b": 17}, "electron_density_of_states_mass_mₑ": 2.5, "effective_density_of_conduction_states_at_300_K_per_cm3": 1e+20, "conduction_bottom_at": "zone-boundary point k = (0.5, 0.5, −0.5)", "distance_to_the_next_conduction_band_eV": 0.74, "hole_mass_mₑ": 2.3, "hole_masses_by_direction_mₑ": {"along a": 1.1, "along b": 2.7, "normal to the ab plane": "over 50"}, "hole_density_of_states_mass_mₑ": 5.3, "effective_density_of_valence_states_at_300_K_per_cm3": 3.1e+20, "valence_top_at": "zone-boundary point k = (1, 0, −0.5)", "distance_to_the_next_valence_band_eV": 0.43}, "structure": {"cell": {"a": 6.483, "b": 5.287, "c": 5.933, "beta": 92.58}, "sites": [["Ra", "2a", 0, 0, 0], ["Sr", "2d", 0, 0.5, 0.5], ["O", "4i", 0.114, 0, 0.4996], ["O", "4i", 0.4276, 0, 0.0927]], "relaxed_in": "r²SCAN", "starting_structure": "a guess, made by putting other elements into another crystal's structure, with its cell estimated from like compounds, by learned potentials and a fit to DFT's volumes"}, "ground_state": {"method": "r²SCAN", "program": "dft", "energy_above_hull_meV_per_atom": 59, "magnetic_order": "none"}, "notes_on_the_results": {"notes": ["Holes, whose edge lies at the zone-boundary point k = (1, 0, −0.5): 1.07 mₑ along a, 2.74 along b and over 3500 normal to the ab plane, with a harmonic mean of 2.30. Their density-of-states mass, with all bands and valleys, is 5.32 mₑ. At the edge's own wavevector, the next band lies 0.63 eV lower. Among the states within 0.1 eV of the edge, that vertical distance falls to about 0.43 eV."]}, "run_times": {"this_property": ["r²SCAN single point with band energies, 6 runs (6 atoms, 100 k-points): from 11 s (bands at 1 k-point) to 34 s (bands at 320 k-points) on 4 vCPUs (Intel Xeon), summing to 2.5 min.", "BoltzTraP2, band interpolation and Boltzmann transport (6 atoms, 3 bands, 676 irreducible k-points): 10 s on 4 vCPUs (Intel Xeon).", "Together these used 11 vCPU-minutes."]}}